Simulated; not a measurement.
{"property": "binding of a point defect to a dislocation", "host": "Al", "host_structure": "fcc", "dislocation": "1/2⟨110⟩ edge dislocation", "burgers_vector": "1/2⟨110⟩, 2.84 Å long", "line": "⟨112⟩", "glide_plane": "{111}", "defect": "interstitial B", "series": ["Interstitials at the 1/2⟨110⟩ edge dislocation in Al, by defect", "Interstitial B at the dislocations of Al, by dislocation", "Interstitial B at the 1/2⟨110⟩ edge dislocation in fcc elements, by host"], "definition": "The defect's energy in the perfect crystal less that at its best place found at the core, each over the same cell without it, so that a positive value means attraction. The defect is defined by the atoms added and removed, and may take any shape.", "cell": "A periodic cell of 744 atoms, 9.8 Å long along the line, has two straight dislocations of opposite sign. Each lies 25 Å from the nearest other, and the cell was strained to cancel its mean normal stresses across the line, which leaves shear stresses of up to 0.4 GPa. Like dislocations repeat every 44 Å on a glide plane, which makes a split or spread core narrower than a lone one. One dislocation takes the defect.", "method": "Plane-wave PAW DFT in our DFT code, at 0 K, with no vibrations or spin–orbit coupling. Every run has a cutoff of 330 eV (the middle of its fade, and below the program's default for many elements) and Gaussian smearing of 0.25 eV. PBEsol relaxed the structures, at its own lattice. The values in r²SCAN and RPBE are single points on those, scaled to each one's own volume. Each supercell's energy follows our DFT code's search for lower electronic states, magnetic ones included. The reference is a perfect supercell of 288 atoms with the same length along the line. Forces are under 0.02 eV/Å, with the atoms over 11 Å across the line from the defect held, on a 1×1×2 k-mesh that is shifted by a quarter step. Half-shifted meshes of 2×2×7 and 3×3×7 in the two cells, run from the same moments with no new search, change PBEsol's binding by -0.02 eV, which is added to each method's value. They also decide between places within 0.08 eV.", "search": "At the core the learned potential PET-MAD made 72 relaxations, from unlike hollows and other places and from random leaps. DFT relaxed 4 structures: the lowest of those. The perfect crystal was searched likewise, with 1 in DFT.", "known_errors": "This kind of calculation narrowly missed its check against measurements. r²SCAN gave 9 of 13 bindings within a factor of 1.5 (median error 18%), while H in Al, N in Fe, O in Ta and Ag in Al were 36 to 70% too weak. Differences between like cases had 13 of 16 signs right, but a median error of 53%, where 50% was allowed. That covers only the hosts Al, Fe, Ni, Cu, Ag, Ta and W. In a test with embedded-atom potentials, this cell bound a vacancy 16% more strongly in Al and 26% more strongly in Cu than a cell over twice as wide. In 5 DFT repeats, a line at least half as long again changed the binding by 0.015 eV (3%) on average. In 11 random cases, a search twice as wide and from another seed changed none by over 0.03 eV (3%). On nine bindings in Al, Cu, Mo and W, eight of them in smaller cells, r²SCAN in VASP differed by 0.012 eV (2%) on average, and by at most 0.035 eV (9%). On 27 in Al, Nb and Ta it differed by 0.029 eV (4%) on average, and most for Fe, whose moments differed too: by 0.12 eV (14%) in Ta, and by 0.23 eV in Nb, where our DFT code found no binding. In 58 tests of r²SCAN, PBEsol and RPBE on small cells, these settings gave forces within 0.5% of those at 600 eV with the default cores.", "binding_energy_eV": {"PBEsol": 0.5, "r²SCAN": 0.62, "RPBE": 0.48}, "agreement": "All find attraction. They span 0.14 eV, or 26% of their mean size.", "by_place": {"about": "PBEsol's binding at each unlike place that it relaxed, on the relaxations' mesh, plus the finer meshes' change of the best place's binding. So the other rows can be 0.1 eV off.", "columns": ["x from the core's middle (Å)", "y", "the clean site's volume (% over the crystal's)", "nearest atoms", "binding (eV)"], "rows": [[0.6, 0.3, 3.0, "6 Al at 2.14–2.20 Å", 0.5], [0.6, 0.4, 3.0, "7 Al at 2.17–2.57 Å", 0.49], [-2.4, 2.6, 6.2, "6 Al at 2.13–2.21 Å", 0.38]]}, "structures_in_PBEsol": {"about": "Of the main states. Atoms are given in Å from the guest, with z along the line, and at the core y normal to {111}. The crystal's nearest neighbours are 2.84 Å apart. An interstitial's clean site is the six nearest atoms of the clean cell. A Löwdin charge depends on its basis, and suits only a comparison of the two places.", "clean_core": {"atoms_unlike_the_crystal's_by_common_neighbour_analysis_in_4.92_ang_of_line": {"hcp": 7, "other": 8}}, "at_the_core": {"ang_from_the_core's_middle": 0.7, "side": "on the glide plane", "clean_site's_Voronoi_volume_percent_over_the_crystal's": 3.0, "nearest_atoms": "6 Al at 2.14–2.20 Å", "host_atoms_that_moved_over_0.3_bonds": 0, "Lowdin_charge_e": -0.94, "moment_added_to_the_cell_muB": 0.0, "atoms": ["B 0.00 0.00 0.00", "Al 1.32 -1.50 -0.77", "Al -1.78 1.06 0.55", "Al -1.39 -1.45 -0.78", "Al 1.83 1.03 0.51", "Al 0.04 1.06 -1.90", "Al -0.04 -1.36 1.73", "Al 0.03 1.04 3.08", "Al 0.04 3.22 1.22", "Al 2.66 -1.42 1.79", "Al -2.73 -1.40 1.75", "Al -0.04 -1.37 -3.27", "Al -1.55 3.27 -1.24", "Al 1.61 3.27 -1.25", "Al -3.20 1.06 -1.98", "Al 3.25 1.07 -2.02", "Al -0.04 -3.78 -1.48", "Al 1.32 -3.74 1.01", "Al -1.40 -3.74 1.00", "Al 3.95 -1.30 -0.63"]}, "in_the_perfect_crystal": {"nearest_atoms": "6 Al at 2.14 Å", "host_atoms_that_moved_over_0.3_bonds": 0, "Lowdin_charge_e": -0.99, "moment_added_to_the_cell_muB": 0.0, "atoms": ["B 0.00 0.00 0.00", "Al 0.00 -1.24 -1.74", "Al 0.00 1.24 1.74", "Al 1.51 -1.23 0.87", "Al -1.52 1.23 -0.87", "Al 1.52 1.24 -0.87", "Al -1.52 -1.23 0.87", "Al 0.00 -1.18 3.33", "Al 0.00 1.18 -3.33", "Al 2.89 -1.18 -1.66", "Al -2.90 1.18 1.66", "Al 0.00 -3.54 0.00", "Al 2.90 1.18 1.66", "Al 0.00 3.54 0.00", "Al -2.90 -1.18 -1.66"]}}, "run_times": ["PBEsol relaxation of the host alone in the dipole's cell, with a search for lower electronic states, in our DFT code (744 atoms): 41 s on one H100.", "a search of a defect's sites and shapes, with the learned potential PET-MAD, 2 runs (288 to 744 atoms): 357 to 644 s each on 16 vCPUs (AMD EPYC).", "PBEsol relaxation of the defect in the dipole's cell, with a search for lower electronic states, in our DFT code, 2 runs (745 atoms): 44 to 47 s each on one H100.", "PBEsol relaxation of the defect in the dipole's cell, with a search for lower electronic states, in our DFT code, 2 runs (745 atoms): 42 to 51 s each on one H200.", "PBEsol single point of the host alone in the dipole's cell, on a finer mesh, in our DFT code (744 atoms): 31 s on one H100.", "PBEsol single point of the defect in the dipole's cell, on a finer mesh, in our DFT code, 2 runs (745 atoms): 31 to 39 s each on one H200.", "r²SCAN single point of the defect in the dipole's cell, with a search for lower electronic states, in our DFT code (745 atoms): 51 s on one H100.", "r²SCAN single point of the host alone in the dipole's cell, with a search for lower electronic states, in our DFT code (744 atoms): 47 s on one H100.", "RPBE single point of the defect in the dipole's cell, with a search for lower electronic states, in our DFT code (745 atoms): 36 s on one H100.", "RPBE single point of the host alone in the dipole's cell, with a search for lower electronic states, in our DFT code (744 atoms): 30 s on one H200.", "PBEsol relaxation of the host alone in the perfect supercell, with a search for lower electronic states, in our DFT code (288 atoms): 209 s on 8 vCPUs (AMD EPYC).", "PBEsol relaxation of the defect in the perfect supercell, with a search for lower electronic states, in our DFT code (289 atoms): 358 s on 8 vCPUs (AMD EPYC).", "PBEsol single point of the host alone in the perfect supercell, on a finer mesh, in our DFT code (288 atoms): 161 s on 32 vCPUs (AMD EPYC).", "PBEsol single point of the defect in the perfect supercell, on a finer mesh, in our DFT code (289 atoms): 129 s on 32 vCPUs (AMD EPYC).", "r²SCAN single point of the defect in the perfect supercell, with a search for lower electronic states, in our DFT code (289 atoms): 390 s on 8 vCPUs (AMD EPYC).", "r²SCAN single point of the host alone in the perfect supercell, with a search for lower electronic states, in our DFT code (288 atoms): 309 s on 8 vCPUs (AMD EPYC).", "RPBE single point of the defect in the perfect supercell, with a search for lower electronic states, in our DFT code (289 atoms): 274 s on 8 vCPUs (AMD EPYC).", "RPBE single point of the host alone in the perfect supercell, with a search for lower electronic states, in our DFT code (288 atoms): 231 s on 8 vCPUs (AMD EPYC)."]}